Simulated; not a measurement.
{"formula": "CuRuF7", "space_group": "Imma", "property": "surface energy and band edges", "of": {"face": "(1 0 1)", "terminations": ["F, with 2 F at 0.34 Å beneath it as cut", "Cu, with F at 0.82 Å beneath it as cut"]}, "method": {"name": "r²SCAN on a slab", "program": "dft"}, "notes": ["The cut breaks 5.5 Cu–F (1.84 to 2.11 Å) bonds per nm², for the two new faces together.", "The slab's two sides differ, so its energy and stress are their means, and any pair of numbers is in the order of the terminations.", "The slab is bare and stoichiometric. A learned potential (PET-OMat) chose its cut.", "The remaining notes are on the crystal's structure and ground state.", "r²SCAN can choose the wrong magnetic order, or give one to a crystal that really has none."], "caution": "Some of these results are doubtful; see the notes after them.", "values": {"mean_surface_energy_J_per_m2": null, "ionisation_energy_eV": null, "electron_affinity_eV": null}, "structure": {"cell": {"a": 7.013, "b": 11.051, "c": 6.851}, "sites": [["Cu", "4c", 0.25, 0.25, 0.25], ["Ru", "4a", 0, 0, 0], ["F", "4e", 0, 0.25, 0.3334], ["F", "8h", 0, 0.0315, 0.7361], ["F", "16j", 0.1894, 0.1193, 0.0385]], "relaxed_in": "r²SCAN", "starting_structure": "a guess, made by putting other elements into another crystal's structure, and relaxing or resizing it with learned potentials", "slab": {"atoms": 90, "thickness_A": 24.5, "surface_cell": {"a": 7.42, "b": 7.35, "gamma": 96.8}}}, "ground_state": {"method": "r²SCAN", "program": "dft", "energy_above_hull_meV_per_atom": 0, "magnetic_order": "antiferromagnetic"}, "notes_on_the_results": {"notes": ["As cut, the slab has an electric field inside, from a polar cut or from charge that passes between its sides, and it wasn't relaxed. Another termination of this face needn't have one. Such a field tilts a slab's levels, and makes its energy depend on its thickness. So its figures are unreliable, and none is given as a value.", "The remaining notes are on the crystal's structure and ground state.", "In its magnetic order, a distortion strains the crystal by up to 0.7% and shifts atoms by up to 0.03 Å, which is averaged out in the structure that is given.", "Without a U, the gap in r²SCAN of a compound with moments on an open d shell can be several times too narrow.", "The ground state leaves out spin–orbit coupling, which is strong on Ru, and can change or remove the moments, and with them the order and any gap."], "on_the_method": {"known_error": "None applies, since it gives no value."}}, "run_times": {"this_property": ["The learned potential PET-OMat, first guess at the structure, which DFT may not use (18 atoms): 15 s on 4 vCPUs (Intel Xeon).", "The learned potential PET-OMat, screening and relaxations of candidate slabs, 7 runs: from 66 s (at most 96 atoms, 1 face) to 6.7 min (at most 96 atoms, 12 faces) on 16 vCPUs, summing to 17 min.", "r²SCAN single point, 32 runs (spin-polarised): from 9 s (18 atoms, 45 k-points) to 39 min (90 atoms, 64 k-points, cell with vacuum) on 16 vCPUs, summing to 3.9 h.", "r²SCAN single point (108 atoms, 40 k-points, spin-polarised, cell with vacuum): 16 min on 32 vCPUs (Intel Xeon).", "r²SCAN relaxation in a fixed cell, 2 runs (9 k-points, spin-polarised, cell with vacuum): 3.4 min (54 atoms, 11 steps) and 8.3 min (90 atoms, 8 steps) on 16 vCPUs (Intel Xeon).", "r²SCAN single point with band energies (90 atoms, 16 k-points, bands at 20 k-points, spin-polarised, cell with vacuum): 7.1 min on 16 vCPUs (Intel Xeon).", "r²SCAN single point with band energies (18 atoms, 3×3×3 k-mesh, bands at 1 k-point, spin-polarised): 35 s on 4 vCPUs (Intel Xeon).", "HSE06 single point with band energies (18 atoms, 3×3×3 k-mesh, bands at 4 k-points, spin-polarised): 67 s on 16 vCPUs (Intel Xeon).", "HSE06 single point (54 atoms, 9 k-points, spin-polarised, cell with vacuum): 6.4 min on 16 vCPUs (Intel Xeon).", "Together these used 82 vCPU-hours.", "These runs were for 9 cuts of its faces together."]}}